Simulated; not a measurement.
{"formula": "FrCu3O2", "space_group": "P-3m1", "property": "effective masses", "method": {"name": "r²SCAN without spin–orbit coupling or phonons, as the bare bands' conductivity masses, averaged over each edge's carriers at 300 K", "program": "The DFT code and BoltzTraP2 26.3.1", "known_error": "In our tests against HSE06 with spin–orbit coupling, r²SCAN's mean masses were 8% off for the electrons of 12 semiconductors and 13% off for the holes of nine, which were mostly too light."}, "notes": ["A carrier's mass is the harmonic mean over directions.", "The distance to the next band is the least at one k-point, among the states within 0.1 eV of the edge.", "Spin–orbit coupling on its heavy atoms can change the masses markedly.", "Coordinates of k are in the reciprocal axes of the conventional cell.", "The remaining notes are on the crystal's structure and ground state.", "Nearly all the compounds of Fr from which the hull is built are copies of like elements' compounds, so a missing competing phase is likelier than usual.", "r²SCAN puts Cu's and Ag's filled d levels too high, so such a compound's gap is typically 0.8 to 1.5 eV too narrow, and can close."], "caution": "Some of these results are doubtful; see the notes after them.", "structure": {"cell": {"a": 5.133, "c": 5.705}, "sites": [["Fr", "1a", 0, 0, 0], ["Cu", "3f", 0.5, 0, 0.5], ["O", "2d", "1/3", "2/3", 0.3106]], "relaxed_in": "r²SCAN", "starting_structure": "a guess, made by putting other elements into another crystal's structure, with its cell estimated from like compounds, by learned potentials and a fit to DFT's volumes"}, "values": {"electron_mass_mₑ": 1.1, "electron_masses_by_direction_mₑ": {"in the ab plane": 0.79, "along c": 4.5}, "electron_density_of_states_mass_mₑ": 1.8, "effective_density_of_conduction_states_at_300_K_per_cm3": 5.9e+19, "conduction_bottom_at": "Γ", "distance_to_the_next_conduction_band_eV": 0.98, "hole_mass_mₑ": 1.2, "hole_masses_by_direction_mₑ": {"in the ab plane": 0.81, "along c": 17}, "hole_density_of_states_mass_mₑ": 2.9, "effective_density_of_valence_states_at_300_K_per_cm3": 1.2e+20, "valence_top_at": "A", "distance_to_the_next_valence_band_eV": 0.0}, "ground_state": {"method": "r²SCAN", "program": "dft", "energy_above_hull_meV_per_atom": 0, "magnetic_order": "none"}, "notes_on_the_results": {"notes": ["Two bands meet at the valence top, to within 5 meV.", "HSE06 puts the conduction bottom near k = (0, 0, 0.17), so the electrons' masses may differ from these."]}, "run_times": {"this_property": ["r²SCAN single point with band energies, 4 runs (6 atoms, 100 k-points): from 7 s (bands at 1 k-point) to 21 s (bands at 207 k-points) on 4 vCPUs (Intel Xeon), summing to 59 s.", "r²SCAN single point with band energies, 2 runs (6 atoms, 100 k-points, bands at 320 k-points): 5 s each on 16 vCPUs (AMD EPYC).", "BoltzTraP2, band interpolation and Boltzmann transport (6 atoms, 3 bands, 429 irreducible k-points): 5 s on 4 vCPUs (Intel Xeon).", "Together these used 6.9 vCPU-minutes."]}}